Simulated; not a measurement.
{"series": "Reactions with SiCl4 in the gas: exchange of ligands, by its Si–Cl, at a precursor's Br", "what_changes": "the precursor, which may be a fragment of one or the product of its earlier exchanges, and may never have been made", "about": "These values are gathered from the members' own records, and the series may have further members that aren't given here. A pair of members is compared in the methods that have both. The methods disagree on it if two put it in opposite orders, each by more than any stated margin, and it's otherwise too close to tell if one is within that margin. Signs are counted likewise. A percentage is null where the mean size is within the margin. Agreement between methods doesn't show that they're right.", "quantities": [{"quantity": "the reaction's enthalpy at 298 K, in kJ/mol", "methods_and_checks": ["Single points in def2-TZVPD in PySCF, on ωB97X-D3(BJ) structures (or in a few cases ωB97X-V's) that the learned potential OrbMol-v2 proposed, with harmonic thermal terms. Each is one reaction of free molecules in the gas, which was listed by rule, and the pair may react faster in another way. Against measurements on small molecules, ωB97M-V missed three of our five marks. Its reaction enthalpies are off by 7 kJ/mol on average (8%) in 27 cases with no transition metal, which passed, and by 20 (24%) in 14 with one, which missed. Its 16 rates of abstraction are off threefold on average, which passed. Its 12 other rates are off twentyfold, and their changes between like cases by 106%, which missed. The worst are its only two of transition metals: Ti(NMe2)4 with NH3 is ten million times too slow, for no known reason, and Fe(CO)4 with H2, which changes spin, 20,000 times too fast. Its 20 activation energies are off by 7 kJ/mol (42%), which missed. In that order CCSD(T), which lacks that Ti case, is off by 6%, 16%, elevenfold, eightfold and 21%. Four more cases have no calculated rate. Nearly all the rates are of silanes and germanes, and none is of Mo, W, Ru, Rh or Ir, nor of an exchange between centres, a silylation, an addition to an oxo or a transfer of O."], "members": [{"member": "BBr3 + SiCl4 → BBr2Cl + SiBrCl3", "ωB97M-V": -4.4, "PW6B95-D3(BJ)": -4.6, "PBE0-D3(BJ)": -4.9, "r²SCAN-D4": -3.6}, {"member": "MoBr4 + SiCl4 → MoBr3Cl + SiBrCl3 (MoBr4 as a triplet) (MoBr3Cl as a triplet)", "note": "Its own record has doubts.", "ωB97M-V": 13.5, "PW6B95-D3(BJ)": 15.0, "PBE0-D3(BJ)": 13.7, "r²SCAN-D4": 14.1}, {"member": "MoO2Br2 + SiCl4 → MoO2BrCl + SiBrCl3", "ωB97M-V": 11.4, "PW6B95-D3(BJ)": 12.2, "PBE0-D3(BJ)": 11.1, "r²SCAN-D4": 11.6}, {"member": "NbBr5 + SiCl4 → NbBr4Cl + SiBrCl3", "ωB97M-V": 5.8, "PW6B95-D3(BJ)": 8.4, "PBE0-D3(BJ)": 7.1, "r²SCAN-D4": 6.5}, {"member": "ScBr3 + SiCl4 → ScBr2Cl + SiBrCl3", "ωB97M-V": 7.5, "PW6B95-D3(BJ)": 7.6, "PBE0-D3(BJ)": 7.0, "r²SCAN-D4": 8.3}, {"member": "SiBr4 + SiCl4 → SiBr3Cl + SiBrCl3", "ωB97M-V": 1.2, "PW6B95-D3(BJ)": 1.6, "PBE0-D3(BJ)": 1.4, "r²SCAN-D4": 1.3}, {"member": "TaBr5 + SiCl4 → TaBr4Cl + SiBrCl3", "ωB97M-V": 2.9, "PW6B95-D3(BJ)": 5.1, "PBE0-D3(BJ)": 4.0, "r²SCAN-D4": 3.4}, {"member": "TiBr4 + SiCl4 → TiBr3Cl + SiBrCl3", "ωB97M-V": 6.5, "PW6B95-D3(BJ)": 8.2, "PBE0-D3(BJ)": 6.8, "r²SCAN-D4": 7.8}, {"member": "WBr5 + SiCl4 → WBr4Cl + SiBrCl3", "note": "Its own record has doubts.", "ωB97M-V": 6.3, "PW6B95-D3(BJ)": 8.6, "PBE0-D3(BJ)": 7.1, "r²SCAN-D4": 6.6}], "agreement": {"margin": 4.0, "all methods": {"on_each_member's_sign": {"agree": 6, "disagree": 0, "too_close_to_tell": 3}, "on_each_pair's_order": {"agree": 20, "disagree": 0, "too_close_to_tell": 16}}, "PW6B95-D3(BJ) against ωB97M-V": {"on_each_member's_sign": {"agree": 7, "disagree": 0, "too_close_to_tell": 2}, "on_each_pair's_order": {"agree": 20, "disagree": 0, "too_close_to_tell": 16}, "mean_difference": 1.27, "mean_absolute_difference_as_percent_of_the_mean_size": 19.8, "mean_absolute_difference_in_changes_between_members_as_percent_of_their_mean_size": 19.9}, "PBE0-D3(BJ) against ωB97M-V": {"on_each_member's_sign": {"agree": 7, "disagree": 0, "too_close_to_tell": 2}, "on_each_pair's_order": {"agree": 21, "disagree": 0, "too_close_to_tell": 15}, "mean_difference": 0.289, "mean_absolute_difference_as_percent_of_the_mean_size": 8.7, "mean_absolute_difference_in_changes_between_members_as_percent_of_their_mean_size": 12.8}, "r²SCAN-D4 against ωB97M-V": {"on_each_member's_sign": {"agree": 6, "disagree": 0, "too_close_to_tell": 3}, "on_each_pair's_order": {"agree": 23, "disagree": 0, "too_close_to_tell": 13}, "mean_difference": 0.589, "mean_absolute_difference_as_percent_of_the_mean_size": 8.9, "mean_absolute_difference_in_changes_between_members_as_percent_of_their_mean_size": 7.0}}}, {"quantity": "the enthalpy of the fastest path's highest saddle over the free reactants at 298 K, in kJ/mol", "methods_and_checks": ["Single points in def2-TZVPD in PySCF, on ωB97X-D3(BJ) structures (or in a few cases ωB97X-V's) that the learned potential OrbMol-v2 proposed, with harmonic thermal terms. Each is one reaction of free molecules in the gas, which was listed by rule, and the pair may react faster in another way. Against measurements on small molecules, ωB97M-V missed three of our five marks. Its reaction enthalpies are off by 7 kJ/mol on average (8%) in 27 cases with no transition metal, which passed, and by 20 (24%) in 14 with one, which missed. Its 16 rates of abstraction are off threefold on average, which passed. Its 12 other rates are off twentyfold, and their changes between like cases by 106%, which missed. The worst are its only two of transition metals: Ti(NMe2)4 with NH3 is ten million times too slow, for no known reason, and Fe(CO)4 with H2, which changes spin, 20,000 times too fast. Its 20 activation energies are off by 7 kJ/mol (42%), which missed. In that order CCSD(T), which lacks that Ti case, is off by 6%, 16%, elevenfold, eightfold and 21%. Four more cases have no calculated rate. Nearly all the rates are of silanes and germanes, and none is of Mo, W, Ru, Rh or Ir, nor of an exchange between centres, a silylation, an addition to an oxo or a transfer of O."], "members": [{"member": "BBr3 + SiCl4 → BBr2Cl + SiBrCl3", "ωB97M-V": 130.6, "PW6B95-D3(BJ)": 126.1, "PBE0-D3(BJ)": 119.5, "r²SCAN-D4": 133.1}, {"member": "MoBr4 + SiCl4 → MoBr3Cl + SiBrCl3 (MoBr4 as a triplet) (MoBr3Cl as a triplet)", "note": "Its own record has doubts.", "ωB97M-V": 109.3, "PW6B95-D3(BJ)": 100.9, "PBE0-D3(BJ)": 98.9, "r²SCAN-D4": 111.7}, {"member": "MoO2Br2 + SiCl4 → MoO2BrCl + SiBrCl3", "ωB97M-V": 127.1, "PW6B95-D3(BJ)": 119.9, "PBE0-D3(BJ)": 118.9, "r²SCAN-D4": 129.2}, {"member": "NbBr5 + SiCl4 → NbBr4Cl + SiBrCl3", "ωB97M-V": 94.2, "PW6B95-D3(BJ)": 83.5, "PBE0-D3(BJ)": 86.7, "r²SCAN-D4": 98.9}, {"member": "ScBr3 + SiCl4 → ScBr2Cl + SiBrCl3", "ωB97M-V": 43.2, "PW6B95-D3(BJ)": 35.4, "PBE0-D3(BJ)": 34.9, "r²SCAN-D4": 42.1}, {"member": "SiBr4 + SiCl4 → SiBr3Cl + SiBrCl3", "ωB97M-V": 213.7, "PW6B95-D3(BJ)": 199.9, "PBE0-D3(BJ)": 198.2, "r²SCAN-D4": 210.1}, {"member": "TaBr5 + SiCl4 → TaBr4Cl + SiBrCl3", "ωB97M-V": 90.4, "PW6B95-D3(BJ)": 80.5, "PBE0-D3(BJ)": 83.4, "r²SCAN-D4": 95.5}, {"member": "TiBr4 + SiCl4 → TiBr3Cl + SiBrCl3", "ωB97M-V": 126.6, "PW6B95-D3(BJ)": 113.1, "PBE0-D3(BJ)": 113.6, "r²SCAN-D4": 125.1}, {"member": "WBr5 + SiCl4 → WBr4Cl + SiBrCl3", "note": "Its own record has doubts.", "ωB97M-V": 89.9, "PW6B95-D3(BJ)": 75.6, "PBE0-D3(BJ)": 77.2, "r²SCAN-D4": 87.4}], "agreement": {"margin": 4.0, "all methods": {"on_each_member's_sign": {"agree": 9, "disagree": 0}, "on_each_pair's_order": {"agree": 31, "disagree": 0, "too_close_to_tell": 5}}, "PW6B95-D3(BJ) against ωB97M-V": {"on_each_member's_sign": {"agree": 9, "disagree": 0}, "on_each_pair's_order": {"agree": 31, "disagree": 0, "too_close_to_tell": 5}, "mean_difference": -10.0, "mean_absolute_difference_as_percent_of_the_mean_size": 8.8, "mean_absolute_difference_in_changes_between_members_as_percent_of_their_mean_size": 8.0}, "PBE0-D3(BJ) against ωB97M-V": {"on_each_member's_sign": {"agree": 9, "disagree": 0}, "on_each_pair's_order": {"agree": 31, "disagree": 0, "too_close_to_tell": 5}, "mean_difference": -10.4, "mean_absolute_difference_as_percent_of_the_mean_size": 9.1, "mean_absolute_difference_in_changes_between_members_as_percent_of_their_mean_size": 6.8}, "r²SCAN-D4 against ωB97M-V": {"on_each_member's_sign": {"agree": 9, "disagree": 0}, "on_each_pair's_order": {"agree": 31, "disagree": 0, "too_close_to_tell": 5}, "mean_difference": 0.9, "mean_absolute_difference_as_percent_of_the_mean_size": 2.5, "mean_absolute_difference_in_changes_between_members_as_percent_of_their_mean_size": 7.5}}}]}